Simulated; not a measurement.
{"formula": "Ti2Pd9Al", "space_group": "P4/mmm", "property": "Bader charges", "method": {"name": "r²SCAN, with Bader's analysis of the density", "program": "our DFT code", "known_error": "In our tests on over 100 crystals, our DFT code's and VASP's mean charges of an element differed by 0.01 e in the median, and by about 0.3 e at most, in perchlorates, where our DFT code's match a calculation with all the electrons."}, "notes": ["Sites are numbered by element in the order of the structure's list, and are given only where an element's atoms differ by 0.05 e or more.", "A Bader charge is not an oxidation state: in a salt it's usually smaller, and in an alloy it also counts how the atoms share the space.", "Our own script averages the atoms' charges, and gives any maximum of the density on a bond between two like atoms of a non-metal or metalloid to those atoms.", "Electrons between the atoms, as in an electride, count as an atom's unless the density has a maximum there."], "values": {"mean_charges_e": {"Ti": 1.59, "Pd": -0.54, "Al": 1.65}, "charges_of_unlike_sites_e": {"Pd1": -0.6, "Pd2": -0.51, "Pd3": -0.51, "Pd4": -0.55}, "mean_basin_volumes_Å3": {"Ti": 9.5, "Pd": 16.6, "Al": 7.8}}, "structure": {"cell": {"a": 3.89, "c": 11.635}, "sites": [["Ti", "2g", 0, 0, 0.3287], ["Pd", "1c", 0.5, 0.5, 0], ["Pd", "2e", 0, 0.5, 0.5], ["Pd", "2h", 0.5, 0.5, 0.3334], ["Pd", "4i", 0, 0.5, 0.1672], ["Al", "1a", 0, 0, 0]], "relaxed_in": "r²SCAN", "starting_structure": "a guess, made by putting other elements into a known structure and scaling its cell"}, "ground_state": {"method": "r²SCAN", "program": "our DFT code", "energy_above_hull_meV_per_atom": 1, "magnetic_order": "none"}, "run_times": {"this_property": ["Our DFT code, r²SCAN single point with Bader charges (12 atoms, 486 k-points): 35 s on 4 vCPUs (Intel Xeon)."]}}